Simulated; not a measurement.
{"series": "Pt clusters on bare RuO₂(110)", "what_changes": "the number of atoms", "about": "These values are gathered from the members' own records, and the series may have further members that aren't given here. A pair of members is compared in the methods that have both. The methods disagree on it if two put it in opposite orders, each by more than any stated margin, and it's otherwise too close to tell if one is within that margin. Signs are counted likewise. A percentage is null where the mean size is within the margin. Agreement between methods doesn't show that they're right.", "quantities": [{"quantity": "heaped less flat, for the whole cluster (positive if flat is lower), in eV", "methods_and_checks": ["Slab DFT in our DFT code, on the lowest flat and heaped clusters that a search with learned potentials and DFT found. Each semilocal method relaxed those, and any hybrid's or VASP's values are single points. A positive binding is a gain. One that breaks or much stretches a bond of the slab counts as reacted, and is used only where no other was found, or where most clusters react. A cluster is heaped if an atom sits on top of others, or stands over 1.2 Å above one and clearly further from the slab, so an upright one counts. Any other is called flat, and can be tilted, puckered or even three-dimensional. Either may be a saddle. This method missed our own marks against measurements. In r²SCAN+rVV10, dimers' binding on metals had a median error of 47% (0.09 eV; always guessing the measured median gives 34%), too strong in 6 of 14, with the right sign in 10 of 11 changes over 0.1 eV. Lone atoms' binding, nearly all on metals, had a median error of 26% (0.53 eV; always guessing the measured median gives 15%), too strong in 21 of 26, with the right sign in 48 of 62 changes over 0.1 eV. Whether the flat cluster of six is the lower gave the observed wetting in 50 of 59 pairs, and wrongly said 'wets' in 9 and 'does not wet' in 0, while guessing that metals alone are wetted gets 50. No nitride, silica or passivated face was among these. The search can miss a form's lowest cluster, and the slab, its mesh or a sheet's cell can be too small. A search of twice the effort from another seed, on 25 random pairs whose surface mostly stays intact, ended over 0.1 eV lower for 8 of 129 structures and as much higher for 1 (by at most 1.2 eV, or 11% of that one's binding against free atoms). It found 6 forms that the first hadn't, and missed 3. With a denser mesh (and a metal one layer thicker) or a wider sheet, the binding per atom of 12 clusters of four against free atoms moved by at most 0.09 eV (2%). Heaped less flat moved by at most 0.11 eV (10% of its mean size), but for one case whose new search missed the lowest heap, by 2.0 eV."], "members": [{"member": "2 atoms", "note": "Its own record lists doubts.", "PBEsol": 2.07, "r²SCAN+rVV10": 1.77, "RPBE": 1.5}, {"member": "3 atoms", "note": "Its own record lists doubts.", "PBEsol": 0.33, "r²SCAN+rVV10": 0.5, "RPBE": 0.02}, {"member": "4 atoms", "note": "Its own record lists doubts.", "PBEsol": 0.21, "r²SCAN+rVV10": -0.04, "RPBE": -0.25}, {"member": "5 atoms", "note": "Its own record lists doubts.", "PBEsol": -0.81, "r²SCAN+rVV10": -0.81, "RPBE": -0.64}, {"member": "6 atoms", "note": "Its own record lists doubts.", "PBEsol": 0.08, "r²SCAN+rVV10": -0.14, "RPBE": -0.39}], "agreement": {"margin": 0.05, "all methods": {"on_each_member's_sign": {"agree": 2, "disagree": 2, "too_close_to_tell": 1}, "on_each_pair's_order": {"agree": 10, "disagree": 0}}, "r²SCAN+rVV10 against PBEsol": {"on_each_member's_sign": {"agree": 3, "disagree": 1, "too_close_to_tell": 1}, "on_each_pair's_order": {"agree": 10, "disagree": 0}, "mean_difference": -0.12, "mean_absolute_difference_as_percent_of_the_mean_size": 26.9, "mean_absolute_difference_in_changes_between_members_as_percent_of_their_mean_size": 19.8}, "RPBE against PBEsol": {"on_each_member's_sign": {"agree": 2, "disagree": 2, "too_close_to_tell": 1}, "on_each_pair's_order": {"agree": 10, "disagree": 0}, "mean_difference": -0.328, "mean_absolute_difference_as_percent_of_the_mean_size": 56.6, "mean_absolute_difference_in_changes_between_members_as_percent_of_their_mean_size": 27.3}}}, {"quantity": "binding of the last atom, against a lone adatom, in eV", "methods_and_checks": ["Slab DFT in our DFT code, on the lowest flat and heaped clusters that a search with learned potentials and DFT found. Each semilocal method relaxed those, and any hybrid's or VASP's values are single points. A positive binding is a gain. One that breaks or much stretches a bond of the slab counts as reacted, and is used only where no other was found, or where most clusters react. A cluster is heaped if an atom sits on top of others, or stands over 1.2 Å above one and clearly further from the slab, so an upright one counts. Any other is called flat, and can be tilted, puckered or even three-dimensional. Either may be a saddle. This method missed our own marks against measurements. In r²SCAN+rVV10, dimers' binding on metals had a median error of 47% (0.09 eV; always guessing the measured median gives 34%), too strong in 6 of 14, with the right sign in 10 of 11 changes over 0.1 eV. Lone atoms' binding, nearly all on metals, had a median error of 26% (0.53 eV; always guessing the measured median gives 15%), too strong in 21 of 26, with the right sign in 48 of 62 changes over 0.1 eV. Whether the flat cluster of six is the lower gave the observed wetting in 50 of 59 pairs, and wrongly said 'wets' in 9 and 'does not wet' in 0, while guessing that metals alone are wetted gets 50. No nitride, silica or passivated face was among these. The search can miss a form's lowest cluster, and the slab, its mesh or a sheet's cell can be too small. A search of twice the effort from another seed, on 25 random pairs whose surface mostly stays intact, ended over 0.1 eV lower for 8 of 129 structures and as much higher for 1 (by at most 1.2 eV, or 11% of that one's binding against free atoms). It found 6 forms that the first hadn't, and missed 3. With a denser mesh (and a metal one layer thicker) or a wider sheet, the binding per atom of 12 clusters of four against free atoms moved by at most 0.09 eV (2%). Heaped less flat moved by at most 0.11 eV (10% of its mean size), but for one case whose new search missed the lowest heap, by 2.0 eV."], "members": [{"member": "2 atoms", "note": "Its own record lists doubts.", "PBEsol": 1.66, "r²SCAN+rVV10": 1.27, "RPBE": 1.23}, {"member": "3 atoms", "note": "Its own record lists doubts.", "PBEsol": 1.36, "r²SCAN+rVV10": 1.56, "RPBE": 1.09}, {"member": "4 atoms", "note": "Its own record lists doubts.", "PBEsol": 2.07, "r²SCAN+rVV10": 1.84, "RPBE": 1.7}, {"member": "5 atoms", "note": "Its own record lists doubts.", "PBEsol": 2.3, "r²SCAN+rVV10": 2.27, "RPBE": 1.89}, {"member": "6 atoms", "note": "Its own record lists doubts.", "PBEsol": 1.61, "r²SCAN+rVV10": 1.55, "RPBE": 1.33}], "agreement": {"margin": 0.05, "all methods": {"on_each_member's_sign": {"agree": 5, "disagree": 0}, "on_each_pair's_order": {"agree": 7, "disagree": 1, "too_close_to_tell": 2}}, "r²SCAN+rVV10 against PBEsol": {"on_each_member's_sign": {"agree": 5, "disagree": 0}, "on_each_pair's_order": {"agree": 7, "disagree": 1, "too_close_to_tell": 2}, "mean_difference": -0.102, "mean_absolute_difference_as_percent_of_the_mean_size": 10.1, "mean_absolute_difference_in_changes_between_members_as_percent_of_their_mean_size": 59.0}, "RPBE against PBEsol": {"on_each_member's_sign": {"agree": 5, "disagree": 0}, "on_each_pair's_order": {"agree": 9, "disagree": 0, "too_close_to_tell": 1}, "mean_difference": -0.352, "mean_absolute_difference_as_percent_of_the_mean_size": 19.6, "mean_absolute_difference_in_changes_between_members_as_percent_of_their_mean_size": 19.2}}}, {"quantity": "energy per atom over the bulk metal, in eV", "methods_and_checks": ["Slab DFT in our DFT code, on the lowest flat and heaped clusters that a search with learned potentials and DFT found. Each semilocal method relaxed those, and any hybrid's or VASP's values are single points. A positive binding is a gain. One that breaks or much stretches a bond of the slab counts as reacted, and is used only where no other was found, or where most clusters react. A cluster is heaped if an atom sits on top of others, or stands over 1.2 Å above one and clearly further from the slab, so an upright one counts. Any other is called flat, and can be tilted, puckered or even three-dimensional. Either may be a saddle. This method missed our own marks against measurements. In r²SCAN+rVV10, dimers' binding on metals had a median error of 47% (0.09 eV; always guessing the measured median gives 34%), too strong in 6 of 14, with the right sign in 10 of 11 changes over 0.1 eV. Lone atoms' binding, nearly all on metals, had a median error of 26% (0.53 eV; always guessing the measured median gives 15%), too strong in 21 of 26, with the right sign in 48 of 62 changes over 0.1 eV. Whether the flat cluster of six is the lower gave the observed wetting in 50 of 59 pairs, and wrongly said 'wets' in 9 and 'does not wet' in 0, while guessing that metals alone are wetted gets 50. No nitride, silica or passivated face was among these. The search can miss a form's lowest cluster, and the slab, its mesh or a sheet's cell can be too small. A search of twice the effort from another seed, on 25 random pairs whose surface mostly stays intact, ended over 0.1 eV lower for 8 of 129 structures and as much higher for 1 (by at most 1.2 eV, or 11% of that one's binding against free atoms). It found 6 forms that the first hadn't, and missed 3. With a denser mesh (and a metal one layer thicker) or a wider sheet, the binding per atom of 12 clusters of four against free atoms moved by at most 0.09 eV (2%). Heaped less flat moved by at most 0.11 eV (10% of its mean size), but for one case whose new search missed the lowest heap, by 2.0 eV."], "members": [{"member": "2 atoms", "note": "Its own record lists doubts.", "PBEsol": 1.91, "r²SCAN+rVV10": 2.01, "RPBE": 1.6}, {"member": "3 atoms", "note": "Its own record lists doubts.", "PBEsol": 1.73, "r²SCAN+rVV10": 1.71, "RPBE": 1.45}, {"member": "4 atoms", "note": "Its own record lists doubts.", "PBEsol": 1.47, "r²SCAN+rVV10": 1.48, "RPBE": 1.21}, {"member": "5 atoms", "note": "Its own record lists doubts.", "PBEsol": 1.26, "r²SCAN+rVV10": 1.26, "RPBE": 1.04}, {"member": "6 atoms", "note": "Its own record lists doubts.", "PBEsol": 1.24, "r²SCAN+rVV10": 1.23, "RPBE": 1.01}], "agreement": {"margin": 0.04, "all methods": {"on_each_member's_sign": {"agree": 5, "disagree": 0}, "on_each_pair's_order": {"agree": 9, "disagree": 0, "too_close_to_tell": 1}}, "r²SCAN+rVV10 against PBEsol": {"on_each_member's_sign": {"agree": 5, "disagree": 0}, "on_each_pair's_order": {"agree": 9, "disagree": 0, "too_close_to_tell": 1}, "mean_difference": 0.016, "mean_absolute_difference_as_percent_of_the_mean_size": 1.8, "mean_absolute_difference_in_changes_between_members_as_percent_of_their_mean_size": 14.4}, "RPBE against PBEsol": {"on_each_member's_sign": {"agree": 5, "disagree": 0}, "on_each_pair's_order": {"agree": 9, "disagree": 0, "too_close_to_tell": 1}, "mean_difference": -0.26, "mean_absolute_difference_as_percent_of_the_mean_size": 17.1, "mean_absolute_difference_in_changes_between_members_as_percent_of_their_mean_size": 12.7}}}]}